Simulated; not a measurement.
{"formula": "Ba4Ru3TaO12", "space_group": "R-3m", "property": "altermagnetism and spin splitting", "method": {"name": "r²SCAN", "program": "dft", "known_error": "Its classing of a given order agreed with a second analysis for all 137 antiferromagnets in our tests, so it is as sure as the calculated order and structure."}, "notes": ["These values belong to the calculated collinear order, which may well not be the real one, and another order would have others.", "The values leave out spin–orbit coupling.", "The remaining notes are on the crystal's structure and ground state.", "The magnetic orders were compared without spin–orbit coupling, which is strong on Ru, and can change which is lowest.", "r²SCAN can choose the wrong magnetic order, or give one to a crystal that really has none."], "caution": "The crystal's structure or ground state is in some doubt; see the notes after the results.", "values": {"is_altermagnet": false, "largest_spin_moment_within_a_sphere_μB": 0.78}, "structure": {"cell": {"a": 5.77, "c": 28.692}, "sites": [["Ba", "6c", 0, 0, 0.2138], ["Ba", "6c", 0, 0, 0.371], ["Ru", "3a", 0, 0, 0], ["Ru", "6c", 0, 0, 0.0878], ["Ta", "3b", 0, 0, 0.5], ["O", "18h", 0.1561, 0.8439, 0.9558], ["O", "18h", 0.1636, 0.8364, 0.5393]], "relaxed_in": "r²SCAN", "starting_structure": "a guess, made by putting other elements into another crystal's structure, and relaxing or resizing it with learned potentials"}, "ground_state": {"method": "r²SCAN", "program": "dft", "energy_above_hull_meV_per_atom": 0, "magnetic_order": "antiferromagnetic"}, "notes_on_the_results": {"notes": ["In the calculated order, spins are opposed in half of the Ru1–Ru2 pairs at 2.52 Å. An element's sites are numbered as they come in the structure. The real crystal's pattern can be another.", "It isn't an altermagnet, since a translation takes one spin's atoms to the other's, which makes the two spins' bands the same at every k-point. None of the orders that were searched is one.", "The remaining notes are on the crystal's structure and ground state.", "In its magnetic order, a distortion strains the crystal by up to 0.6% and shifts atoms by up to 0.02 Å, which is averaged out in the structure that is given.", "The ground state's band edges weren't searched for again with spin–orbit coupling, so its gap with that may be too wide.", "Without a U, the gap in r²SCAN of a compound with moments on an open d shell can be several times too narrow."]}}